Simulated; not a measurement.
{"series": "Adsorption of compounds of Zr on amorphous Si₃N₄ with 4.3 NH₂ and 4.3 NH per nm²", "what_changes": "the ligands", "about": "These values are gathered from the members' own records, and the series may have further members that aren't given here. A pair of members is compared in the methods that have both. The methods disagree on it if two put it in opposite orders, each by more than any stated margin, and it's otherwise too close to tell if one is within that margin. Signs are counted likewise. A percentage is null where the mean size is within the margin. Agreement between methods doesn't show that they're right.", "quantities": [{"quantity": "adsorption energy, in eV", "methods_and_checks": ["Plane-wave PAW DFT, with one adsorbate in a periodic slab's cell. A learned potential proposed the poses, r²SCAN+rVV10 relaxed the best, and the other functionals took its lowest structure, which they relaxed again on metals and left as it was elsewhere, so another form may be lower in them. Each value is for the lowest structure found in which the adsorbate stays whole, counted from the clean slab and the free adsorbate, and is negative for binding. A member that reacted in every start, or in effect in its lowest structure, is missing. Reactions weren't searched for and no barrier was calculated, so a member with no remark on a lower product may be only metastable too. Members can also differ in their cell, as each one's coverage shows, and unlike surfaces in their slab's thickness and in how fully they're ended."], "members": [{"member": "ZrCl4", "note": "0.9 per nm²; Zr bonded to the surface's N at 2.34 Å, hydrogen-bonded; counted from a metastable form of the clean slab; its class is unchecked against measurements", "r²SCAN+rVV10": -2.08, "rev-vdW-DF2": -1.86, "RPBE-D3": -1.86, "HSE06-D3": -2.35, "ωB97M-V": -2.28}, {"member": "Zr(NMe2)4", "note": "0.9 per nm²; Zr bonded to the surface's N at 2.40 Å, with 1 Zr–N bond much stretched, with 2 Si–N bonds of the slab opened; counted from a metastable form of the clean slab; its class is unchecked against measurements; its own record has a doubt", "r²SCAN+rVV10": -1.8, "rev-vdW-DF2": -1.56, "RPBE-D3": -1.88, "HSE06-D3": -1.85, "ωB97M-V": -1.83}, {"member": "ZrCp(NMe2)3", "note": "0.9 per nm²; Zr bonded to the surface's N at 2.39 Å, with 1 Zr–N bond much stretched, with 2 Si–N bonds of the slab opened; counted from a metastable form of the clean slab; its class is unchecked against measurements; its own record has a doubt", "r²SCAN+rVV10": -1.65, "rev-vdW-DF2": -1.39, "RPBE-D3": -1.67, "HSE06-D3": -1.63, "ωB97M-V": -1.76}, {"member": "Zr(NEtMe)4", "note": "0.4 per nm²; Zr bonded to the surface's N at 2.44 Å, with 2 Si–N bonds of the slab opened; counted from a metastable form of the clean slab; its class is unchecked against measurements", "r²SCAN+rVV10": -1.74, "rev-vdW-DF2": -1.49, "RPBE-D3": -1.77, "HSE06-D3": -1.78, "ωB97M-V": -1.78}], "agreement": {"margin": 0.05, "all methods": {"on_each_member's_sign": {"agree": 4, "disagree": 0}, "on_each_pair's_order": {"agree": 3, "disagree": 0, "too_close_to_tell": 3}}, "rev-vdW-DF2 against r²SCAN+rVV10": {"on_each_member's_sign": {"agree": 4, "disagree": 0}, "on_each_pair's_order": {"agree": 6, "disagree": 0}, "mean_difference": 0.242, "mean_absolute_difference_as_percent_of_the_mean_size": 13.3, "mean_absolute_difference_in_changes_between_members_as_percent_of_their_mean_size": 9.6}, "RPBE-D3 against r²SCAN+rVV10": {"on_each_member's_sign": {"agree": 4, "disagree": 0}, "on_each_pair's_order": {"agree": 5, "disagree": 0, "too_close_to_tell": 1}, "mean_difference": 0.0225, "mean_absolute_difference_as_percent_of_the_mean_size": 4.8, "mean_absolute_difference_in_changes_between_members_as_percent_of_their_mean_size": 67.4}, "HSE06-D3 against r²SCAN+rVV10": {"on_each_member's_sign": {"agree": 4, "disagree": 0}, "on_each_pair's_order": {"agree": 6, "disagree": 0}, "mean_difference": -0.085, "mean_absolute_difference_as_percent_of_the_mean_size": 5.2, "mean_absolute_difference_in_changes_between_members_as_percent_of_their_mean_size": 65.2}, "ωB97M-V against r²SCAN+rVV10": {"on_each_member's_sign": {"agree": 4, "disagree": 0}, "on_each_pair's_order": {"agree": 4, "disagree": 0, "too_close_to_tell": 2}, "mean_difference": -0.095, "mean_absolute_difference_as_percent_of_the_mean_size": 5.2, "mean_absolute_difference_in_changes_between_members_as_percent_of_their_mean_size": 43.0}}}]}